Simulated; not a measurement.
{"material": "P4₂/mnm MgF₂(110) on P-3m1 AgScSe₂(10-10)", "family": "junctions of semiconductors and insulators", "design": {"substrate": "AgScSe2", "film": "MgF2", "fit": 1}, "method": "One abrupt interface between two stoichiometric slabs in vacuum, at 0 K, with the film strained to the substrate. Each crystal was relaxed beforehand in r²SCAN+rVV10 in VASP. The learned potential PET-MAD ranked its faces and endings, and with D3 chose the arrangement, and but for a ferromagnet set the film's thinning and inner displacements and each slab's far face, which DFT holds as they are. r²SCAN+rVV10 in our DFT code (PAW, 480 eV, dipole correction) relaxed up to 6 Å on each side of the interface, and the same atoms of each slab alone, for up to three pairs of endings. The values are those of the pair with the highest work of separation less what its two cuts cost in the potential. Band edges are those of the unstrained bulk crystals in HSE06, plus any spin–orbit shift from r²SCAN in VASP, lined up by the atoms' potentials in each slab's middle, and followed to the interface along any field there.", "check_against_measurements": {"summary": "The valence offsets were compared with published measurements on 103 pairs, whatever face was measured, and the conduction offsets on 40, many of them derived from measured gaps. They were 0.91 and 0.93 eV off (root mean square). Half of the valence offsets were within 0.38 eV, but 19 missed by over 1 eV, and the worst by 3.9 eV. Sorted afterwards, those with a face that is said to be made neutral by a partly filled plane, or with a warning of a field, did no better than predicting no change, and those with a gap of over 6 eV were about 1.2 eV off. The work and the dipole are unchecked. About a fifth of the library was added after this comparison: most of its magnets, ordered alloys and semimetals, every crystal of over 24 atoms, and those with Pr, Nd or a noble gas.", "properties": {"valence offset": {"bar": "missed, with a mean error in a change of 0.92 eV, against a bar of 0.35 and 1.76 for predicting no change", "least_change_taken_as_resolved": "0.95 eV"}, "conduction offset": {"bar": "missed, with a mean error in a change of 0.70 eV, against a bar of 0.35 and 1.42 for predicting no change", "least_change_taken_as_resolved": "0.95 eV"}}}, "warnings": ["Nothing tests whether the two crystals would react, or whether this interface could be grown. Other faces, endings or oxygen contents can give very different values."], "substrate": {"formula": "AgScSe2", "space_group": "P-3m1", "lattice_lengths_A": [3.885, 3.885, 6.591], "face": "(10-10)", "cells_in_the_ending": 1, "outer_planes_before_relaxing": "Se, AgSc at 1.1 Å, Se at 2.2 Å", "hse06_gap_eV": 1.35, "spin_orbit_coupling_included": true, "bare_ionisation_energy_eV": 5.8, "bare_electron_affinity_eV": 4.45}, "film": {"formula": "MgF2", "space_group": "P4_2/mnm", "lattice_lengths_A": [4.586, 4.586, 3.027], "face": "(110)", "cells_in_the_ending": 1, "outer_planes_before_relaxing": "F, Mg₂F₂ at 1.3 Å, F at 2.6 Å", "hse06_gap_eV": 9.63, "spin_orbit_coupling_included": false, "bare_ionisation_energy_eV": 11.61, "bare_electron_affinity_eV": 1.98}, "fit": "4 cells of MgF₂(110) on 3 of AgScSe₂(10-10), with [1-10] along [0001], in 76.8 Å² and 228 atoms; the film is strained by +1.6% and −3.7% in the plane and +1.2% along its normal", "values": {"valence_offset_eV": -5.99, "conduction_offset_eV": 2.29, "work_of_separation_J_per_m2": 0.96, "shortest_distance_across_A": 2.22, "interface_dipole_eV": -0.18, "alignment": "straddling (type I), with the lower conduction edge in AgScSe₂ and the higher valence edge in AgScSe₂"}, "standard_errors": {}, "definitions": {"valence_offset_eV": "The film's valence edge less the substrate's.", "conduction_offset_eV": "The film's conduction edge less the substrate's.", "work_of_separation_J_per_m2": "The energy to part the interface into two relaxed slabs, with the film still strained.", "shortest_distance_across_A": "The shortest distance between an atom of the substrate and one of the film.", "interface_dipole_eV": "How far joining raises the film's levels against the substrate's, from where a common vacuum level puts them."}, "search": ["the learned potential PET-MAD, with D3's dispersion, relaxed 32 placings, and has a work of separation of 1.04 J/m² for this one", "AgScSe₂ ends, before relaxing and in one cell of its face, in Se, AgSc at 1.1 Å, Se at 2.2 Å", "MgF₂ ends, before relaxing and in one cell of its face, in F, Mg₂F₂ at 1.3 Å, F at 2.6 Å"], "other_endings": [], "bonding": "shortest distance across 2.22 Å (F–Sc, the film's atom first); contacts within 1.17 times their covalent radii and 0.7 Å of both atoms' shortest: F–Sc 5.2 per nm² at 2.22–2.30 Å, Mg–Se 5.2 per nm² at 2.65–2.98 Å", "structure": {"cell_A": [[0.0, 6.591, 0.0], [-11.655, 0.0, 0.0], [0.0, 0.0, 56.0]], "symbols": "Se Ag Sc Se Se Ag Sc Se Se Ag Sc Se Se Ag Sc Se Se Ag Sc Se Se Ag Sc Se Se Ag Sc Se Se Ag Sc Se Se Ag Sc Se Se Ag Sc Se Se Ag Sc Se Se Ag Sc Se Se Ag Sc Se Se Ag Sc Se Se Ag Sc Se Se Ag Sc Se Se Ag Sc Se Se Ag Sc Se Se Ag Sc Se Se Ag Sc Se Se Ag Sc Se F Mg Mg F F F F Mg Mg F F F F Mg Mg F F F F Mg Mg F F F F Mg Mg F F F F Mg Mg F F F F Mg Mg F F F F Mg Mg F F F F Mg Mg F F F F Mg Mg F F F F Mg Mg F F F F Mg Mg F F F F Mg Mg F F F F Mg Mg F F F F Mg Mg F F F F Mg Mg F F F F Mg Mg F F F F Mg Mg F F F F Mg Mg F F F F Mg Mg F F F F Mg Mg F F F F Mg Mg F F F F Mg Mg F F F F Mg Mg F F F", "substrate_atoms": 84, "positions_from_the_learned_potential_A": [[-5.83, 1.6, 6.74], [-7.77, 6.53, 7.98], [-7.77, 2.93, 7.92], [-5.83, 4.68, 8.84], [-7.77, 1.69, 10.22], [-5.83, 6.48, 11.16], [-5.83, 3.29, 11.22], [-7.77, 4.83, 12.33], [-5.83, 1.76, 13.45], [-7.77, 0.0, 14.58], [-7.77, 3.3, 14.58], [-5.83, 4.83, 15.7], [-7.77, 1.76, 16.82], [-5.83, 0.0, 17.94], [-5.83, 3.3, 17.94], [-3.89, 4.83, 19.06], [-5.83, 1.76, 20.18], [-7.77, 0.0, 21.3], [-7.77, 3.3, 21.3], [-5.83, 4.83, 22.43], [-7.77, 1.76, 23.55], [-5.92, 0.04, 24.76], [-5.83, 3.33, 24.66], [-3.88, 4.88, 25.69], [-5.81, 2.04, 27.05], [-7.76, 0.2, 27.59], [-7.75, 3.36, 28.52], [-5.86, 5.24, 28.89], [-1.94, 1.6, 6.74], [-3.89, 6.53, 7.98], [-3.89, 2.93, 7.92], [-1.94, 4.68, 8.84], [-3.89, 1.69, 10.22], [-1.94, 6.48, 11.16], [-1.94, 3.29, 11.22], [-3.89, 4.83, 12.33], [-1.94, 1.76, 13.45], [-3.89, 0.0, 14.58], [-3.89, 3.3, 14.58], [-1.94, 4.83, 15.7], [-3.89, 1.76, 16.82], [-1.94, 0.0, 17.94], [-1.94, 3.3, 17.94], [-0.0, 4.83, 19.06], [-1.94, 1.76, 20.18], [-3.89, 0.0, 21.3], [-3.89, 3.3, 21.3], [-1.94, 4.83, 22.43], [-3.89, 1.76, 23.55], [-1.95, 0.08, 24.68], [-1.94, 3.33, 24.64], [-11.65, 4.88, 25.69], [-1.93, 2.05, 27.01], [-3.9, 0.24, 27.65], [-3.84, 3.65, 28.11], [-1.93, 5.36, 28.95], [-9.71, 1.6, 6.74], [-0.0, 6.53, 7.98], [-0.0, 2.93, 7.92], [-9.71, 4.68, 8.84], [-0.0, 1.69, 10.22], [-9.71, 6.48, 11.16], [-9.71, 3.29, 11.22], [-11.66, 4.83, 12.33], [-9.71, 1.76, 13.45], [-11.66, 0.0, 14.58], [-11.66, 3.3, 14.58], [-9.71, 4.83, 15.7], [-11.66, 1.76, 16.82], [-9.71, 0.0, 17.94], [-9.71, 3.3, 17.94], [-7.77, 4.83, 19.06], [-9.71, 1.76, 20.18], [-11.66, 0.0, 21.3], [-11.66, 3.3, 21.3], [-9.71, 4.83, 22.43], [-11.66, 1.76, 23.55], [-9.63, 0.04, 24.76], [-9.71, 3.33, 24.66], [-7.77, 4.76, 25.78], [-9.71, 2.04, 27.05], [-11.61, 0.24, 27.65], [-0.01, 3.65, 28.11], [-9.65, 5.24, 28.89], [-0.45, 5.76, 49.26], [-0.46, 2.46, 47.82], [-1.91, 5.75, 48.07], [-1.91, 1.21, 48.03], [-1.91, 3.71, 48.04], [-0.45, 5.75, 46.66], [-0.46, 2.46, 45.91], [-0.46, 5.75, 44.67], [-1.91, 2.46, 44.59], [-1.91, 4.44, 44.63], [-1.91, 0.48, 44.63], [-0.46, 2.46, 43.31], [-0.46, 5.75, 42.64], [-0.46, 2.46, 41.34], [-1.91, 5.75, 41.34], [-1.91, 1.15, 41.34], [-1.91, 3.77, 41.34], [-0.46, 5.75, 40.03], [-0.46, 2.46, 39.36], [-0.46, 5.75, 38.05], [-1.91, 2.46, 38.05], [-1.91, 4.44, 38.05], [-1.91, 0.47, 38.05], [-0.46, 2.46, 36.75], [-0.46, 5.75, 36.08], [-0.46, 2.46, 34.75], [-1.91, 5.77, 34.79], [-1.91, 1.16, 34.77], [-1.91, 3.78, 34.7], [-0.45, 5.84, 33.48], [-0.45, 2.36, 32.72], [-0.49, 5.74, 31.55], [-1.92, 2.48, 31.41], [-1.91, 4.4, 31.75], [-1.91, 0.5, 31.44], [-0.38, 2.62, 30.04], [-3.37, 5.76, 49.26], [-3.37, 2.46, 47.82], [-4.82, 5.75, 48.07], [-4.83, 1.21, 48.03], [-4.83, 3.71, 48.04], [-3.37, 5.75, 46.66], [-3.37, 2.46, 45.91], [-3.37, 5.75, 44.67], [-4.83, 2.46, 44.59], [-4.83, 4.44, 44.63], [-4.83, 0.48, 44.63], [-3.37, 2.46, 43.31], [-3.37, 5.75, 42.64], [-3.37, 2.46, 41.34], [-4.83, 5.75, 41.34], [-4.83, 1.15, 41.34], [-4.83, 3.77, 41.34], [-3.37, 5.75, 40.03], [-3.37, 2.46, 39.36], [-3.37, 5.75, 38.05], [-4.83, 2.46, 38.05], [-4.83, 4.44, 38.05], [-4.83, 0.47, 38.05], [-3.37, 2.46, 36.75], [-3.37, 5.75, 36.08], [-3.37, 2.46, 34.75], [-4.83, 5.76, 34.79], [-4.83, 1.15, 34.78], [-4.82, 3.78, 34.72], [-3.38, 5.84, 33.48], [-3.38, 2.36, 32.72], [-3.34, 5.73, 31.54], [-4.85, 2.42, 31.42], [-4.76, 4.39, 31.64], [-4.79, 0.44, 31.35], [-3.46, 2.62, 30.04], [-6.28, 5.76, 49.26], [-6.28, 2.46, 47.82], [-7.74, 5.75, 48.07], [-7.74, 1.21, 48.03], [-7.74, 3.71, 48.04], [-6.28, 5.75, 46.66], [-6.28, 2.46, 45.91], [-6.28, 5.75, 44.67], [-7.74, 2.46, 44.59], [-7.74, 4.44, 44.63], [-7.74, 0.48, 44.63], [-6.28, 2.46, 43.31], [-6.28, 5.75, 42.64], [-6.28, 2.46, 41.34], [-7.74, 5.75, 41.34], [-7.74, 1.15, 41.34], [-7.74, 3.77, 41.34], [-6.28, 5.75, 40.03], [-6.28, 2.46, 39.36], [-6.28, 5.75, 38.05], [-7.74, 2.46, 38.05], [-7.74, 4.44, 38.05], [-7.74, 0.47, 38.05], [-6.28, 2.46, 36.75], [-6.28, 5.75, 36.08], [-6.28, 2.46, 34.79], [-7.74, 5.76, 34.78], [-7.74, 1.15, 34.76], [-7.74, 3.77, 34.71], [-6.28, 5.79, 33.45], [-6.24, 2.36, 32.79], [-6.26, 5.67, 31.48], [-7.74, 2.34, 31.6], [-7.74, 4.36, 31.56], [-7.74, 0.37, 31.4], [-6.44, 2.46, 30.15], [-9.2, 5.76, 49.26], [-9.2, 2.46, 47.82], [-10.65, 5.75, 48.07], [-10.66, 1.21, 48.03], [-10.66, 3.71, 48.04], [-9.2, 5.75, 46.66], [-9.2, 2.46, 45.91], [-9.2, 5.75, 44.67], [-10.65, 2.46, 44.59], [-10.66, 4.44, 44.63], [-10.66, 0.48, 44.63], [-9.2, 2.46, 43.31], [-9.2, 5.75, 42.64], [-9.2, 2.46, 41.34], [-10.65, 5.75, 41.34], [-10.65, 1.15, 41.34], [-10.65, 3.77, 41.34], [-9.2, 5.75, 40.03], [-9.2, 2.46, 39.36], [-9.2, 5.75, 38.05], [-10.65, 2.46, 38.05], [-10.65, 4.44, 38.05], [-10.65, 0.47, 38.05], [-9.2, 2.46, 36.75], [-9.2, 5.75, 36.08], [-9.21, 2.46, 34.79], [-10.65, 5.77, 34.79], [-10.66, 1.15, 34.78], [-10.66, 3.78, 34.72], [-9.2, 5.79, 33.45], [-9.24, 2.36, 32.79], [-9.23, 5.68, 31.49], [-10.63, 2.42, 31.42], [-10.72, 4.39, 31.64], [-10.69, 0.44, 31.35], [-9.05, 2.47, 30.15]], "relaxed_positions_A": [[-5.83, 1.6, 6.74], [-7.77, 6.53, 7.98], [-7.77, 2.93, 7.92], [-5.83, 4.68, 8.84], [-7.77, 1.69, 10.22], [-5.83, 6.48, 11.16], [-5.83, 3.29, 11.22], [-7.77, 4.83, 12.33], [-5.83, 1.76, 13.45], [-7.77, 0.0, 14.58], [-7.77, 3.3, 14.58], [-5.83, 4.83, 15.7], [-7.77, 1.76, 16.82], [-5.83, 0.0, 17.94], [-5.83, 3.3, 17.94], [-3.89, 4.83, 19.06], [-5.83, 1.76, 20.18], [-7.77, 0.0, 21.3], [-7.77, 3.3, 21.3], [-5.83, 4.83, 22.43], [-7.77, 1.76, 23.55], [-5.93, 0.05, 24.81], [-5.83, 3.33, 24.64], [-3.88, 4.89, 25.68], [-5.8, 2.02, 27.04], [-7.76, 0.2, 27.56], [-7.76, 3.37, 28.47], [-5.86, 5.24, 28.89], [-1.94, 1.6, 6.74], [-3.89, 6.53, 7.98], [-3.89, 2.93, 7.92], [-1.94, 4.68, 8.84], [-3.89, 1.69, 10.22], [-1.94, 6.48, 11.16], [-1.94, 3.29, 11.22], [-3.89, 4.83, 12.33], [-1.94, 1.76, 13.45], [-3.89, 0.0, 14.58], [-3.89, 3.3, 14.58], [-1.94, 4.83, 15.7], [-3.89, 1.76, 16.82], [-1.94, 0.0, 17.94], [-1.94, 3.3, 17.94], [0.0, 4.83, 19.06], [-1.94, 1.76, 20.18], [-3.89, 0.0, 21.3], [-3.89, 3.3, 21.3], [-1.94, 4.83, 22.43], [-3.89, 1.76, 23.55], [-1.94, 0.09, 24.7], [-1.94, 3.33, 24.62], [-11.65, 4.89, 25.68], [-1.93, 2.05, 27.0], [-3.89, 0.24, 27.65], [-3.85, 3.64, 28.07], [-1.93, 5.34, 28.94], [-9.71, 1.6, 6.74], [-0.0, 6.53, 7.98], [-0.0, 2.93, 7.92], [-9.71, 4.68, 8.84], [-0.0, 1.69, 10.22], [-9.71, 6.48, 11.16], [-9.71, 3.29, 11.22], [-11.66, 4.83, 12.33], [-9.71, 1.76, 13.45], [-11.66, 0.0, 14.58], [-11.66, 3.3, 14.58], [-9.71, 4.83, 15.7], [-11.66, 1.76, 16.82], [-9.71, 0.0, 17.94], [-9.71, 3.3, 17.94], [-7.77, 4.83, 19.06], [-9.71, 1.76, 20.18], [-11.66, 0.0, 21.3], [-11.66, 3.3, 21.3], [-9.71, 4.83, 22.43], [-11.66, 1.76, 23.55], [-9.61, 0.05, 24.81], [-9.71, 3.33, 24.64], [-7.77, 4.74, 25.78], [-9.73, 2.02, 27.04], [-11.63, 0.23, 27.65], [-0.02, 3.64, 28.07], [-9.66, 5.24, 28.89], [-0.46, 5.77, 49.25], [-0.46, 2.47, 47.81], [-1.92, 5.76, 48.06], [-1.92, 1.21, 48.02], [-1.92, 3.72, 48.03], [-0.46, 5.76, 46.64], [-0.46, 2.47, 45.89], [-0.46, 5.76, 44.66], [-1.92, 2.47, 44.58], [-1.92, 4.44, 44.62], [-1.92, 0.49, 44.62], [-0.46, 2.47, 43.3], [-0.46, 5.76, 42.63], [-0.46, 2.47, 41.32], [-1.92, 5.76, 41.32], [-1.92, 1.15, 41.32], [-1.92, 3.78, 41.32], [-0.46, 5.76, 40.02], [-0.46, 2.46, 39.35], [-0.46, 5.76, 38.04], [-1.92, 2.47, 38.04], [-1.92, 4.45, 38.04], [-1.92, 0.48, 38.04], [-0.46, 2.47, 36.74], [-0.46, 5.76, 36.07], [-0.46, 2.46, 34.71], [-1.92, 5.78, 34.77], [-1.92, 1.17, 34.77], [-1.92, 3.79, 34.71], [-0.46, 5.85, 33.47], [-0.46, 2.36, 32.7], [-0.49, 5.73, 31.51], [-1.92, 2.48, 31.36], [-1.92, 4.4, 31.75], [-1.92, 0.5, 31.42], [-0.38, 2.63, 30.02], [-3.37, 5.77, 49.25], [-3.38, 2.47, 47.81], [-4.83, 5.76, 48.06], [-4.83, 1.21, 48.02], [-4.83, 3.72, 48.03], [-3.37, 5.76, 46.64], [-3.37, 2.47, 45.89], [-3.38, 5.76, 44.66], [-4.83, 2.47, 44.58], [-4.83, 4.44, 44.62], [-4.83, 0.49, 44.62], [-3.37, 2.47, 43.3], [-3.37, 5.76, 42.63], [-3.37, 2.47, 41.32], [-4.83, 5.76, 41.32], [-4.83, 1.15, 41.32], [-4.83, 3.78, 41.32], [-3.37, 5.76, 40.02], [-3.37, 2.46, 39.35], [-3.37, 5.76, 38.04], [-4.83, 2.47, 38.04], [-4.83, 4.45, 38.04], [-4.83, 0.48, 38.04], [-3.37, 2.47, 36.74], [-3.37, 5.76, 36.07], [-3.37, 2.46, 34.71], [-4.83, 5.77, 34.76], [-4.83, 1.16, 34.79], [-4.83, 3.78, 34.72], [-3.38, 5.85, 33.47], [-3.38, 2.36, 32.7], [-3.35, 5.73, 31.51], [-4.87, 2.42, 31.39], [-4.77, 4.4, 31.65], [-4.8, 0.44, 31.35], [-3.47, 2.63, 30.01], [-6.29, 5.77, 49.25], [-6.29, 2.47, 47.81], [-7.74, 5.76, 48.06], [-7.75, 1.21, 48.02], [-7.75, 3.72, 48.03], [-6.29, 5.76, 46.64], [-6.29, 2.47, 45.89], [-6.29, 5.76, 44.66], [-7.75, 2.47, 44.58], [-7.75, 4.44, 44.62], [-7.75, 0.49, 44.62], [-6.29, 2.47, 43.3], [-6.29, 5.76, 42.63], [-6.29, 2.47, 41.32], [-7.74, 5.76, 41.32], [-7.74, 1.15, 41.32], [-7.74, 3.78, 41.32], [-6.29, 5.76, 40.02], [-6.29, 2.46, 39.35], [-6.29, 5.76, 38.04], [-7.74, 2.47, 38.04], [-7.74, 4.45, 38.04], [-7.74, 0.48, 38.04], [-6.29, 2.47, 36.74], [-6.29, 5.76, 36.07], [-6.28, 2.46, 34.77], [-7.75, 5.77, 34.75], [-7.75, 1.16, 34.77], [-7.75, 3.78, 34.71], [-6.28, 5.8, 33.45], [-6.25, 2.35, 32.79], [-6.27, 5.67, 31.47], [-7.75, 2.34, 31.58], [-7.75, 4.36, 31.59], [-7.75, 0.37, 31.41], [-6.45, 2.47, 30.14], [-9.2, 5.77, 49.25], [-9.2, 2.47, 47.81], [-10.66, 5.76, 48.06], [-10.66, 1.21, 48.02], [-10.66, 3.72, 48.03], [-9.2, 5.76, 46.64], [-9.2, 2.47, 45.89], [-9.2, 5.76, 44.66], [-10.66, 2.47, 44.58], [-10.66, 4.44, 44.62], [-10.66, 0.49, 44.62], [-9.2, 2.47, 43.3], [-9.2, 5.76, 42.63], [-9.2, 2.47, 41.32], [-10.66, 5.76, 41.32], [-10.66, 1.15, 41.32], [-10.66, 3.78, 41.32], [-9.2, 5.76, 40.02], [-9.2, 2.46, 39.35], [-9.2, 5.76, 38.04], [-10.66, 2.47, 38.04], [-10.66, 4.45, 38.04], [-10.66, 0.48, 38.04], [-9.2, 2.47, 36.74], [-9.2, 5.76, 36.07], [-9.21, 2.46, 34.77], [-10.66, 5.77, 34.76], [-10.66, 1.16, 34.79], [-10.66, 3.78, 34.72], [-9.21, 5.8, 33.45], [-9.24, 2.35, 32.79], [-9.23, 5.67, 31.47], [-10.63, 2.43, 31.39], [-10.72, 4.4, 31.65], [-10.69, 0.44, 31.35], [-9.04, 2.47, 30.14]], "largest_force_eV_per_A": 0.019}, "run_times": ["structure search with the learned potential PET-MAD and D3 (228 atoms): 439 s on 16 vCPUs (AMD EPYC).", "r²SCAN+rVV10 potentials and edges of a bulk crystal in our DFT code, 2 runs (4 to 6 atoms): 3 s each on 16 vCPUs (AMD EPYC).", "HSE06 band edges of a bulk crystal in our DFT code, 2 runs (4 to 6 atoms): 5 to 14 s each on 16 vCPUs (AMD EPYC, Intel Xeon).", "r²SCAN+rVV10 relaxation of a slab in our DFT code, 3 runs (84 to 228 atoms): 162 to 1,220 s each on 16 vCPUs (AMD EPYC, Intel Xeon).", "r²SCAN+rVV10 single point of a slab in our DFT code, 3 runs (84 to 228 atoms): 57 to 542 s each on 16 vCPUs (AMD EPYC, Intel Xeon)."]}